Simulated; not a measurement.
{"material": "amorphous Si₆₃Y₃₇ oxynitride with 11% N", "family": "silicate, aluminate and oxynitride glasses", "design": {"Al": 0, "Mg": 0, "Sr": 0, "La": 0, "Y": 37, "Sc": 0, "Ta": 0, "Ti": 0, "nitrogen": 11}, "nominal_atomic_percent": {"Si": 23.16, "Y": 13.6, "O": 56.28, "N": 6.96}, "method": "One small cell of this glass, which a learned potential quenched from the melt. r²SCAN in the DFT code relaxed the atoms without spin, in a cell whose volume the potential had set, and HSE06 was run on the result. A gap lies between a cell's highest filled and lowest empty levels at Γ, so tail and defect states count. The formation energy is from the elements' crystals and O₂ and N₂ molecules, with no correction. The quench is many orders of magnitude faster than any real melt's, and the glass has no hydrogen or pores, so a deposited film may be denser or lighter. This composition may crystallise, unmix or lose nitrogen when it is really melted.", "check_against_measurements": "None of these values has been checked against measurements.", "atoms_in_the_cell": {"N": 5, "O": 45, "Si": 18, "Y": 11}, "shows_crystalline_order": false, "formation_energy_ev_per_atom": -3.044, "r2scan_gap_ev": 3.977, "hse06_gap_ev": 4.926, "relaxation": {"converged": true, "steps": 7, "energy_change_ev": -0.119, "largest_force_left_ev_per_angstrom": 0.056}, "structure_from_the_learned_potential": {"cubic_cell_side_angstrom": 10.221, "positions_angstrom": {"N": [[8.148, 2.673, 8.686], [6.205, 9.235, 0.957], [7.954, 1.83, 5.874], [6.141, 0.816, 9.107], [6.767, 9.64, 6.18]], "O": [[7.233, 7.004, 6.661], [4.128, 5.842, 9.629], [6.024, 2.783, 3.347], [3.964, 3.547, 1.633], [0.0, 2.945, 6.9], [7.089, 6.549, 0.678], [4.36, 1.263, 7.089], [3.362, 1.417, 9.356], [2.041, 0.098, 2.492], [9.845, 6.52, 6.435], [8.438, 0.63, 0.182], [7.594, 8.078, 4.179], [9.417, 9.503, 5.48], [1.791, 9.953, 7.453], [2.178, 8.525, 4.264], [0.516, 1.742, 9.395], [4.475, 5.044, 7.099], [4.883, 6.288, 2.567], [8.628, 6.09, 8.72], [4.628, 1.148, 1.705], [2.193, 6.044, 5.918], [9.92, 7.499, 3.594], [6.576, 2.669, 0.853], [0.187, 2.157, 2.148], [9.054, 0.286, 7.835], [8.871, 4.165, 2.257], [2.675, 4.024, 8.697], [2.497, 3.54, 5.927], [4.289, 9.009, 2.692], [7.819, 8.543, 9.267], [8.276, 4.524, 6.581], [1.659, 9.536, 10.205], [1.839, 7.598, 8.36], [0.967, 4.423, 3.519], [3.98, 9.226, 8.814], [5.477, 3.55, 8.918], [1.22, 4.286, 1.018], [5.283, 7.4, 5.044], [9.241, 9.87, 2.802], [4.174, 5.028, 4.535], [2.407, 6.895, 1.271], [9.63, 7.173, 0.653], [6.872, 5.485, 4.074], [3.733, 0.568, 4.551], [6.555, 0.292, 3.305]], "Si": [[2.286, 9.121, 8.777], [6.668, 8.093, 5.586], [3.356, 4.912, 5.952], [8.442, 6.075, 7.109], [4.229, 4.562, 8.648], [3.055, 9.708, 3.613], [9.04, 8.831, 3.999], [7.118, 9.864, 9.959], [0.215, 3.774, 2.197], [5.482, 10.039, 2.206], [4.529, 0.593, 8.553], [6.585, 2.477, 9.404], [5.262, 2.665, 1.949], [8.565, 2.941, 6.997], [8.247, 0.215, 6.387], [5.398, 6.064, 4.089], [9.221, 1.347, 9.092], [8.28, 7.122, 9.943]], "Y": [[2.052, 1.536, 0.866], [0.485, 4.624, 5.605], [0.92, 8.488, 1.858], [2.051, 2.03, 7.557], [4.867, 7.414, 0.762], [2.904, 5.171, 2.541], [8.208, 1.68, 2.483], [1.703, 5.848, 9.703], [5.647, 1.285, 5.22], [1.211, 8.096, 6.153], [8.187, 6.194, 2.607]]}}, "structure_relaxed_by_dft": {"cubic_cell_side_angstrom": 10.221, "positions_angstrom": {"N": [[8.161, 2.655, 8.669], [6.256, 9.215, 1.011], [7.978, 1.818, 5.864], [6.127, 0.801, 9.137], [6.761, 9.653, 6.193]], "O": [[7.243, 7.001, 6.629], [4.133, 5.817, 9.632], [6.046, 2.774, 3.337], [3.955, 3.516, 1.634], [0.024, 2.929, 6.908], [7.033, 6.52, 0.607], [4.34, 1.248, 7.12], [3.355, 1.429, 9.377], [2.033, 0.071, 2.493], [9.861, 6.526, 6.41], [8.444, 0.608, 0.167], [7.565, 8.089, 4.158], [9.413, 9.46, 5.489], [1.812, 9.943, 7.45], [2.184, 8.474, 4.242], [0.525, 1.739, 9.397], [4.519, 5.025, 7.096], [4.875, 6.327, 2.566], [8.629, 6.104, 8.691], [4.639, 1.131, 1.719], [2.204, 6.046, 5.995], [9.882, 7.511, 3.537], [6.593, 2.667, 0.859], [0.174, 2.192, 2.17], [9.078, 0.27, 7.831], [8.89, 4.224, 2.309], [2.713, 4.006, 8.661], [2.526, 3.547, 5.92], [4.285, 8.99, 2.657], [7.751, 8.538, 9.22], [8.313, 4.523, 6.562], [1.647, 9.555, 10.208], [1.848, 7.603, 8.39], [1.008, 4.441, 3.51], [3.973, 9.232, 8.868], [5.488, 3.518, 8.91], [1.215, 4.314, 1.018], [5.261, 7.439, 5.048], [9.227, 9.912, 2.845], [4.157, 5.067, 4.539], [2.401, 6.908, 1.23], [9.541, 7.222, 0.657], [6.839, 5.503, 4.085], [3.75, 0.518, 4.531], [6.533, 0.293, 3.353]], "Si": [[2.28, 9.127, 8.788], [6.661, 8.112, 5.579], [3.372, 4.924, 5.972], [8.455, 6.081, 7.078], [4.26, 4.546, 8.643], [3.059, 9.672, 3.598], [9.019, 8.826, 3.997], [7.11, 9.85, 9.974], [0.221, 3.803, 2.205], [5.492, 10.026, 2.236], [4.516, 0.593, 8.587], [6.606, 2.456, 9.411], [5.269, 2.64, 1.948], [8.589, 2.939, 6.983], [8.256, 0.2, 6.387], [5.382, 6.102, 4.094], [9.234, 1.326, 9.089], [8.229, 7.129, 9.907]], "Y": [[2.064, 1.528, 0.889], [0.52, 4.616, 5.601], [0.874, 8.492, 1.826], [2.079, 2.023, 7.561], [4.838, 7.453, 0.73], [2.921, 5.175, 2.514], [8.186, 1.711, 2.58], [1.738, 5.817, 9.662], [5.629, 1.291, 5.244], [1.236, 8.114, 6.165], [8.114, 6.24, 2.563]]}}, "run_times": ["a learned potential's quench at 7 K/ps in LAMMPS, 4 melts to a run, 4 runs (400 atoms): 3,274 to 4,232 s each on 4 vCPUs (AMD EPYC, Intel Xeon).", "a learned potential's quench of 6 small cells in LAMMPS (79 atoms): 232 s on 4 vCPUs (AMD EPYC).", "r²SCAN relaxation, 6 runs (79 to 84 atoms): 33 to 52 s each on 16 vCPUs (AMD EPYC, Intel Xeon).", "r²SCAN single point, 6 runs (79 to 84 atoms): 5 to 11 s each on 16 vCPUs (AMD EPYC, Intel Xeon).", "HSE06 single point, 6 runs (79 to 84 atoms): 12 to 24 s each on 16 vCPUs (AMD EPYC, Intel Xeon)."]}